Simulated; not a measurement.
{"formula": "TlGdSiSe4", "space_group": "P2_1", "property": "magnetic ordering temperature, exchange couplings and magnons", "method": {"name": "r²SCAN+rVV10 fit to collinear orders' energies, with a classical Monte Carlo", "program": "The DFT code and UppASD 6.0.2", "known_error": "Our tests had too few crystals with such spins to give its error."}, "notes": ["These values belong to the calculated collinear order, which may well not be the real one, and another order would have others.", "The couplings are from the energies of collinear orders, with the relaxed crystal held. 17 runs were made, in cells of up to 28 atoms. The k-meshes have 12 to 24 points.", "The Curie–Weiss temperature is much rougher than an ordering temperature, and can have the wrong sign where couplings compete.", "With the same couplings, quantum spins S would have mean-field and Curie–Weiss temperatures (S + 1)/S times as large as these classical ones.", "The model leaves out the spins' dipolar energy, which matters where they order at a few kelvin.", "The values leave out spin–orbit coupling.", "The remaining notes are on the crystal's structure and ground state.", "The gap in r²SCAN+rVV10 is typically 20 to 30% too narrow, by our tests.", "With spin–orbit coupling a gap in r²SCAN+rVV10 is usually too narrow, so it needn't be nearer the real one than the gap without.", "r²SCAN+rVV10 can choose the wrong magnetic order, or give one to a crystal that really has none."], "caution": "Some of these results are doubtful; see the notes after them.", "structure": {"cell": {"a": 6.65, "b": 6.907, "c": 8.778, "beta": 108.32}, "sites": [["Tl", "2a", 0.2524, 0, 0.065], ["Gd", "2a", 0.2334, 0.9959, 0.5537], ["Si", "2a", 0.2153, 0.4606, 0.3182], ["Se", "2a", 0.0125, 0.732, 0.2863], ["Se", "2a", 0.0325, 0.7215, 0.7305], ["Se", "2a", 0.4107, 0.4581, 0.1509], ["Se", "2a", 0.4215, 0.4078, 0.5758]], "relaxed_in": "r²SCAN+rVV10", "starting_structure": "a guess, made by putting other elements into another crystal's structure, and relaxing or resizing it with learned potentials"}, "values": {"neel_temperature_K": null}, "ground_state": {"method": "r²SCAN+rVV10", "program": "dft", "energy_above_hull_meV_per_atom": 0, "magnetic_order": "antiferromagnetic", "kind_of_order_is_decided_in_this_method": false}, "notes_on_the_results": {"notes": ["The fit is too poor for any of the figures below to be given as a value. Such a misfit comes from couplings of more than two spins, from orbitals that are filled differently in different orders, or from longer couplings than could be fitted.", "They are fitted to E = −Σ J e·e over pairs of unit vectors, so a positive J favours parallel spins. There are 7 couplings, out to 9.2 Å, which take in those of longer bonds. Of the couplings, 5 are too small to tell from none, and taken as none. The fit misses the energies by 0.02 meV per spin, where those energies span 0.30 meV per spin. The spins are Gd 7.0 μB, by the orders' net moments.", "The chief couplings in meV, each with the first atom's number of such neighbours and how their spins lie: Gd–Gd −0.10 (2 at 4.54 Å, opposed), +0.04 (2 at 6.65 Å, parallel).", "All of one atom's couplings add up to: Gd +0.28 meV. In such a sum each counts as positive where it favours this order. In the model, parallel spins lie 0.20 meV per spin above this order, with the structure held.", "In the model this order is stable against every small turn, so no spiral, canting or other order lies lower.", "In a classical Monte Carlo (UppASD) it orders at 0.43 K, against 1.1 K in mean field. In one direction its order has next to no stiffness, since its layers or chains are hardly coupled or since couplings cancel, and a lone layer or chain of such spins never quite orders. So the Monte Carlo's figure is only an estimate: the temperature at which the order spreads across the finite sample that was simulated, or across one of its layers. Whether and where the real crystal orders would depend on its anisotropy and on quantum fluctuations, which are left out. The Curie–Weiss temperature is −0.46 K for these classical spins.", "Magnons, by UppASD's linear spin-wave theory without anisotropy: their band is 0.10 meV wide, and long waves travel at 0.04 km/s in the fastest direction. The long waves' speed in the slowest direction couldn't be settled.", "The remaining notes are on the crystal's structure and ground state.", "The magnetic order is undecided, since the lowest states are too close to rank with confidence.", "The gap depends on the order: in r²SCAN+rVV10 and on the same k-points, another state, with a net moment of 7.0 μB per formula unit, has a gap that is 0.06 eV narrower."]}, "run_times": {"this_property": ["r²SCAN+rVV10 single point, 16 runs (spin-polarised): from 8 s to 64 s (both of those: 28 atoms, 12 k-points) on 16 vCPUs, summing to 5.4 min.", "r²SCAN+rVV10 single point (14 atoms, 24 k-points, spin-polarised): 40 s on 4 vCPUs (Intel Xeon).", "UppASD, classical Heisenberg Monte Carlo temperature scan with the model's ground state and spin waves (2 spins and 4 couplings per cell, supercells of some thousands of spins): 19 s on 16 vCPUs (Intel Xeon).", "Together these used 94 vCPU-minutes."]}}